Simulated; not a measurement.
{"material": "Pnma IrGe(101) on P-6m2 InSe(0001)", "family": "metals on semiconductors and insulators", "design": {"substrate": "InSe P-6m2", "film": "IrGe", "fit": 1}, "method": "One abrupt interface between two stoichiometric slabs in vacuum, at 0 K, with the film strained to the substrate. Indices are on the axes of each space group's standard setting. Each crystal was relaxed beforehand in r²SCAN+rVV10 in VASP. The learned potential PET-MAD ranked its faces and endings, and with D3 chose the arrangement, and but for magnetic metals and some other magnets set the film's thinning and inner displacements and each slab's far face, which DFT holds as they are. r²SCAN+rVV10 in our DFT code (PAW, 480 eV, dipole correction) relaxed up to 6 Å on each side of the interface, and the same atoms of each slab alone, for up to three pairs of endings. The values are those of the pair with the highest work of separation less the cost of its two cuts, which is the potential's less what the bare slabs gain in DFT. Band edges are those of the unstrained bulk crystals in HSE06, plus any spin–orbit shift from r²SCAN in VASP, lined up by the atoms' potentials in each slab's middle, and followed to the interface along any field there.", "check_against_measurements": {"summary": "The barriers were compared with published measurements on 249 pairs, whatever face was measured and with a pair's two barriers related by its measured gap, and were 0.45 eV off for electrons and 0.53 for holes (root mean square), with the largest misses on wide gaps. Their differences between two substrates under one metal beat predicting none, though for electrons only narrowly without the gaps of over 5 eV, but those between two metals on one substrate didn't: they were 0.44 eV off against 0.38, though 70% of those measured at 0.2 eV or more had the right sign. The works were compared with those of 62 pairs, mostly from liquid drops on ceramics or glass and then raised by 28% (the median by which the solid metals' calculated surface energies exceed their liquids' measured surface tensions), and were 0.76 J/m² too high on average, most of all on nitrides, SiC and diamond, and their differences were worse than predicting none (1.04 against 0.54 J/m²). The dipole is unchecked. Where two metals' barriers were calculated to differ by 0.65 eV or more, the measured difference was typically a third of that, so a ranking of metals is the calculation's, and may not hold in real contacts. The 25 electron barriers that were calculated at 0.6 eV or less, with 1.5 eV or more for holes, were 0.5 eV too low on average. About a fifth of the library was added after this comparison: most of its magnets, ordered alloys and semimetals, every crystal of over 24 atoms, and those with Pr, Nd or a noble gas. Eleven electron barriers with those metals, seven of them Cr's, were then 0.77 eV off, or 0.43 without Cr on BN, which was 2.2 eV too low. Three more were stopped unfinished.", "properties": {"electron barrier": {"bar": "missed, with an error in a change of substrate of 0.63 eV, against a bar of 0.40 and 1.31 for predicting no change", "least_change_taken_as_resolved": "0.65 eV"}, "hole barrier": {"bar": "missed, with an error in a change of substrate of 0.80 eV, against a bar of 0.40 and 1.71 for predicting no change", "least_change_taken_as_resolved": "0.8 eV"}}, "failed": {"a barrier's change between two metals on one substrate": "an error of 0.44 eV, against a bar of 0.40 and 0.38 for predicting no change", "work of separation": "an error in a change of 1.04 J/m², against a bar of 0.45 and 0.54 for predicting no change"}}, "known_limit": "Against measurements of liquid metals on crystals with a gap, this method's works of separation did worse than predicting no change. They are those of ideal, clean faces, and can be many times the measured ones, above all on diamond, SiC and nitrides.", "warnings": ["Nothing tests how far the two crystals would react in time, or whether this interface could be grown. Other faces, endings or oxygen contents can give very different values."], "caution": "Some of these results are doubtful; see the notes after them.", "substrate": {"formula": "InSe", "space_group": "P-6m2", "lattice_lengths_A": [4.026, 4.026, 16.891], "face": "(0001)", "cells_in_the_ending": 1, "outer_planes_before_relaxing": "Se, In at 1.3 Å", "on_the_relaxed_bare_face": "each element's outermost atom lies at a depth of 0.0 Å for Se and 1.3 Å for In", "hse06_gap_eV": 1.1, "r2scan_rvv10_gap_without_spin_orbit_coupling_eV": 0.79, "spin_orbit_coupling_included": true, "bare_ionisation_energy_eV": 5.66, "bare_electron_affinity_eV": 4.56}, "film": {"formula": "IrGe", "space_group": "Pnma", "lattice_lengths_A": [5.56, 3.551, 6.255], "face": "(101)", "cells_in_the_ending": 1, "outer_planes_before_relaxing": "Ge, Ir₂Ge at 0.7 Å, Ir₂Ge at 2.5 Å", "on_the_relaxed_bare_face": "each element's outermost atom lies at a depth of 0.0 Å for Ge and 0.8 Å for Ir", "note": "The lattice lengths are the unstrained crystal's, and the bare levels the strained film's.", "bare_work_function_eV": 5.09}, "fit": "2 cells of IrGe(101) on 4 of InSe(0001), with [010] along [1-100], in 56.1 Å² and 112 atoms; the film is strained by −1.8% and −3.8% in the plane and +2.7% along its normal", "values": {"electron_barrier_eV": 0.03, "hole_barrier_eV": 1.07, "work_of_separation_J_per_m2": 0.39, "shortest_distance_across_A": 2.56, "interface_dipole_eV": 0.5}, "standard_errors": {"electron_barrier_eV": 0.2, "hole_barrier_eV": 0.2, "interface_dipole_eV": 0.2}, "definitions": {"electron_barrier_eV": "The substrate's conduction edge less the Fermi level.", "hole_barrier_eV": "The Fermi level less the substrate's valence edge.", "work_of_separation_J_per_m2": "The energy to part the interface into two relaxed slabs, with the film still strained.", "shortest_distance_across_A": "The shortest distance between an atom of the substrate and one of the film.", "interface_dipole_eV": "How far joining raises the film's levels against the substrate's, from where a common vacuum level puts them.", "standard_errors": "Rough allowances for tied endings, a field in a slab, charge in r²SCAN's bands or a semimetal's gap on the k-mesh. They aren't statistical, and leave out the method's own error."}, "search": ["the learned potential PET-MAD, with D3's dispersion, relaxed 32 placings, and has a work of separation of 0.43 J/m² for this one", "InSe ends, before relaxing and in one cell of its face, in Se, In at 1.3 Å", "IrGe ends, before relaxing and in one cell of its face, in Ge, Ir₂Ge at 0.7 Å, Ir₂Ge at 2.5 Å"], "other_endings": [], "bonding": "shortest distance across 2.56 Å (Ir–Se, the film's atom first); contacts within 1.17 times their covalent radii and 0.7 Å of both atoms' shortest: Ir–Se 1.8 per nm² at 2.56 Å", "structure": {"cell_A": [[0.0, 6.973, 0.0], [-8.052, 0.0, 0.0], [0.0, 0.0, 60.48]], "symbols": "Se In In Se Se In In Se Se In In Se Se In In Se Se In In Se Se In In Se Se In In Se Se In In Se Se In In Se Se In In Se Se In In Se Se In In Se Se In In Se Se In In Se Se In In Se Se In In Se Ge Ge Ir Ir Ir Ir Ge Ge Ge Ge Ir Ir Ir Ir Ge Ge Ge Ge Ir Ir Ir Ir Ge Ge Ge Ge Ir Ir Ir Ir Ge Ge Ge Ge Ir Ir Ir Ir Ge Ge Ge Ge Ir Ir Ir Ir Ge Ge", "substrate_atoms": 64, "positions_from_the_learned_potential_A": [[-4.02, 0.01, 7.89], [-4.02, 2.33, 9.16], [-4.03, 2.32, 11.95], [-4.03, 0.0, 13.21], [-2.01, 1.16, 16.34], [-4.03, 0.0, 17.6], [-4.03, 0.0, 20.39], [-2.01, 1.16, 21.66], [-4.03, 0.0, 24.78], [-4.03, 2.32, 26.05], [-4.03, 2.32, 28.84], [-4.03, 0.0, 30.11], [-2.01, 1.16, 33.23], [-4.03, 0.01, 34.51], [-3.95, 6.97, 37.34], [-2.0, 1.2, 38.7], [-6.03, 3.49, 7.89], [-6.03, 5.82, 9.16], [-6.04, 5.81, 11.95], [-6.04, 3.49, 13.21], [-4.03, 4.65, 16.34], [-6.04, 3.49, 17.6], [-6.04, 3.49, 20.39], [-4.03, 4.65, 21.66], [-6.04, 3.49, 24.78], [-6.04, 5.81, 26.05], [-6.04, 5.81, 28.84], [-6.04, 3.49, 30.11], [-4.03, 4.65, 33.23], [-6.03, 3.47, 34.49], [-5.99, 3.45, 37.29], [-4.0, 4.62, 38.56], [-8.05, 0.01, 7.89], [-8.05, 2.33, 9.16], [0.0, 2.32, 11.95], [0.0, 0.0, 13.21], [-6.04, 1.16, 16.34], [0.0, 0.0, 17.6], [0.0, 0.0, 20.39], [-6.04, 1.16, 21.66], [0.0, 0.0, 24.78], [0.0, 2.32, 26.05], [0.0, 2.32, 28.84], [0.0, 0.0, 30.11], [-6.04, 1.16, 33.23], [-8.05, 0.02, 34.49], [-0.01, 0.11, 37.29], [-5.99, 1.12, 38.73], [-2.01, 3.49, 7.89], [-2.01, 5.82, 9.16], [-2.01, 5.81, 11.95], [-2.01, 3.49, 13.21], [0.0, 4.65, 16.34], [-2.01, 3.49, 17.6], [-2.01, 3.49, 20.39], [0.0, 4.65, 21.66], [-2.01, 3.49, 24.78], [-2.01, 5.81, 26.05], [-2.01, 5.81, 28.84], [-2.01, 3.49, 30.11], [0.0, 4.65, 33.23], [-2.02, 3.48, 34.46], [-2.08, 3.4, 37.22], [-0.04, 4.65, 38.34], [-6.91, 1.03, 52.59], [-2.29, 1.03, 52.11], [-0.53, 6.27, 51.87], [-4.65, 1.03, 51.7], [-2.82, 6.26, 50.2], [-6.98, 1.03, 50.11], [-5.25, 6.26, 50.03], [-0.54, 6.26, 49.34], [-2.57, 1.03, 48.44], [-5.9, 1.03, 47.78], [-4.21, 6.26, 47.64], [-0.25, 1.03, 47.59], [-6.4, 6.28, 45.94], [-2.48, 1.06, 45.84], [-0.78, 6.28, 45.72], [-4.08, 6.26, 45.11], [-6.07, 1.01, 44.17], [-1.48, 1.05, 43.42], [-7.74, 6.36, 43.42], [-3.88, 1.0, 43.2], [-2.0, 6.17, 41.82], [-6.08, 0.95, 41.29], [-4.32, 6.18, 41.37], [-7.84, 6.15, 40.95], [-6.91, 4.52, 52.59], [-2.29, 4.52, 52.11], [-0.53, 2.78, 51.87], [-4.65, 4.52, 51.7], [-2.82, 2.77, 50.2], [-6.98, 4.52, 50.11], [-5.25, 2.78, 50.03], [-0.54, 2.78, 49.34], [-2.57, 4.52, 48.44], [-5.9, 4.51, 47.78], [-4.21, 2.77, 47.64], [-0.25, 4.52, 47.59], [-6.38, 2.76, 45.93], [-2.41, 4.49, 45.86], [-0.73, 2.75, 45.71], [-4.09, 2.78, 45.04], [-6.15, 4.53, 44.22], [-1.34, 4.5, 43.52], [-7.69, 2.67, 43.39], [-3.82, 4.56, 43.37], [-2.02, 2.86, 41.79], [-6.11, 4.61, 41.75], [-4.42, 2.84, 41.51], [-7.77, 2.92, 40.97]], "relaxed_positions_A": [[-4.02, 0.01, 7.89], [-4.02, 2.33, 9.16], [-4.03, 2.32, 11.95], [-4.03, 0.0, 13.21], [-2.01, 1.16, 16.34], [-4.03, 0.0, 17.6], [-4.03, 0.0, 20.39], [-2.01, 1.16, 21.66], [-4.03, 0.0, 24.78], [-4.03, 2.32, 26.05], [-4.03, 2.32, 28.84], [-4.03, 0.0, 30.11], [-2.01, 1.16, 33.23], [-4.03, 0.0, 34.51], [-3.94, 6.95, 37.33], [-1.98, 1.15, 38.68], [-6.03, 3.49, 7.89], [-6.03, 5.82, 9.16], [-6.04, 5.81, 11.95], [-6.04, 3.49, 13.21], [-4.03, 4.65, 16.34], [-6.04, 3.49, 17.6], [-6.04, 3.49, 20.39], [-4.03, 4.65, 21.66], [-6.04, 3.49, 24.78], [-6.04, 5.81, 26.05], [-6.04, 5.81, 28.84], [-6.04, 3.49, 30.11], [-4.03, 4.65, 33.23], [-6.03, 3.47, 34.49], [-5.95, 3.44, 37.29], [-3.98, 4.62, 38.57], [-8.05, 0.01, 7.89], [-8.05, 2.33, 9.16], [0.0, 2.32, 11.95], [0.0, 0.0, 13.21], [-6.04, 1.16, 16.34], [0.0, 0.0, 17.6], [0.0, 0.0, 20.39], [-6.04, 1.16, 21.66], [0.0, 0.0, 24.78], [0.0, 2.32, 26.05], [0.0, 2.32, 28.84], [0.0, 0.0, 30.11], [-6.04, 1.16, 33.23], [-8.05, 0.02, 34.49], [0.0, 0.08, 37.28], [-5.98, 1.13, 38.7], [-2.01, 3.49, 7.89], [-2.01, 5.82, 9.16], [-2.01, 5.81, 11.95], [-2.01, 3.49, 13.21], [0.0, 4.65, 16.34], [-2.01, 3.49, 17.6], [-2.01, 3.49, 20.39], [0.0, 4.65, 21.66], [-2.01, 3.49, 24.78], [-2.01, 5.81, 26.05], [-2.01, 5.81, 28.84], [-2.01, 3.49, 30.11], [0.0, 4.65, 33.23], [-2.02, 3.48, 34.48], [-2.05, 3.38, 37.24], [-0.0, 4.63, 38.34], [-6.92, 1.09, 52.66], [-2.29, 1.09, 52.18], [-0.54, 6.32, 51.93], [-4.66, 1.09, 51.77], [-2.83, 6.32, 50.27], [-6.98, 1.09, 50.18], [-5.25, 6.32, 50.1], [-0.54, 6.32, 49.4], [-2.57, 1.09, 48.51], [-5.9, 1.08, 47.85], [-4.22, 6.32, 47.71], [-0.26, 1.09, 47.66], [-6.4, 6.4, 45.98], [-2.5, 1.1, 45.89], [-0.76, 6.36, 45.79], [-4.09, 6.32, 45.18], [-6.05, 1.08, 44.14], [-1.54, 1.08, 43.46], [-7.75, 6.47, 43.46], [-3.9, 1.05, 43.12], [-2.08, 6.16, 41.9], [-6.2, 1.09, 41.25], [-4.47, 6.2, 41.49], [-7.91, 6.21, 41.0], [-6.92, 4.58, 52.66], [-2.29, 4.57, 52.18], [-0.54, 2.83, 51.93], [-4.66, 4.58, 51.77], [-2.83, 2.83, 50.27], [-6.98, 4.58, 50.18], [-5.25, 2.83, 50.1], [-0.54, 2.83, 49.4], [-2.57, 4.57, 48.51], [-5.9, 4.57, 47.85], [-4.22, 2.83, 47.71], [-0.26, 4.57, 47.66], [-6.39, 2.74, 45.98], [-2.37, 4.57, 45.93], [-0.74, 2.79, 45.79], [-4.09, 2.83, 45.14], [-6.2, 4.57, 44.31], [-1.35, 4.58, 43.63], [-7.74, 2.68, 43.46], [-3.88, 4.61, 43.48], [-2.09, 2.97, 41.93], [-6.25, 4.57, 41.85], [-4.47, 2.93, 41.54], [-7.92, 2.94, 41.01]], "largest_force_eV_per_A": 0.049}, "notes_on_the_results": {"warnings": ["The Fermi level has reached r²SCAN's own conduction band, whose carriers hold it back, so the barriers are less sure. The edges are read just behind the relaxed atoms."]}, "run_times": ["structure search with the learned potential PET-MAD and D3 (112 atoms): 158 s on 16 vCPUs (AMD EPYC).", "r²SCAN+rVV10 potentials and edges of a bulk crystal in our DFT code (8 atoms): 7 s on 16 vCPUs (AMD EPYC).", "HSE06 band edges of a bulk crystal in our DFT code (8 atoms): 10 s on 16 vCPUs (AMD EPYC).", "r²SCAN+rVV10 relaxation of a slab in our DFT code, 3 runs (48 to 112 atoms): 46 to 674 s each on 16 vCPUs (Intel Xeon).", "r²SCAN+rVV10 single point of a slab in our DFT code (112 atoms): 254 s on 60 vCPUs (AMD EPYC).", "r²SCAN+rVV10 single point of a slab in our DFT code, 2 runs (48 to 64 atoms): 112 to 399 s each on 16 vCPUs (Intel Xeon)."]}